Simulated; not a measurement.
{"formula": "La6CrO12", "space_group": "R-3", "property": "lattice thermal conductivity", "of": {"temperature_K": 300}, "method": {"name": "harmonic phonons by finite displacements in r²SCAN", "program": "Our DFT code for the forces and phonopy 4.13 for the interpolation, with our own scripts for the force constants and sums", "known_error": "In our tests of r²SCAN, 11 of 136 crystals with a measured structure had an imaginary mode, and in 7 crystals whose lowest mode was at 20i to 73i cm⁻¹, VASP's lay within 9 cm⁻¹ of it."}, "notes": ["Wavevectors q are in the reciprocal axes of the conventional cell.", "The remaining notes are on the crystal's structure and ground state.", "The gap in r²SCAN is typically 20 to 30% too narrow, by our tests."], "caution": "Some of these results are doubtful; see the notes after them.", "structure": {"cell": {"a": 10.205, "c": 9.884}, "sites": [["La", "18f", 0.0509, 0.2584, 0.65], ["Cr", "3a", 0, 0, 0], ["O", "18f", 0.0393, 0.2289, 0.4057], ["O", "18f", 0.0405, 0.1695, 0.8962]], "relaxed_in": "r²SCAN", "starting_structure": "a guess, made by putting other elements into a known structure and scaling its cell"}, "values": {"conductivity_W_per_m_K": null}, "ground_state": {"method": "r²SCAN", "program": "our DFT code", "energy_above_hull_meV_per_atom": 136, "magnetic_order": "none"}, "notes_on_the_results": {"notes": ["No conductivity was calculated, since the Boltzmann equation needs every phonon to be real.", "There are imaginary modes at 4 of the 4 wavevectors that were calculated. The lowest calculated mode is 78i cm⁻¹ at q = (1/2, 0, 1/2). It has 59% of its kinetic energy on La and 33% on O, and moves the atoms mostly perpendicular to c. O moves furthest. So the crystal would distort at 0 K, unless zero-point motion prevents it. Heat can make such a structure stable, which harmonic phonons can't show."]}, "run_times": {"this_property": ["Our DFT code, r²SCAN single point (19 atoms, 128 k-points): 31 s on 4 vCPUs (AMD EPYC).", "Our DFT code, r²SCAN single point, 91 runs: from 17 s (19 atoms, 128 k-points) to 52 s (38 atoms, 4×4×4 k-mesh) on 16 vCPUs (AMD EPYC), summing to 56 min.", "Our DFT code, r²SCAN DFPT permittivity and Born charges with their ground state (19 atoms, 100 k-points, further k-points of its own for the field's response): 28 s on 16 vCPUs (AMD EPYC).", "phonopy, phonon spectrum and thermal properties from given force constants (19 atoms): 4 s on 4 vCPUs (AMD EPYC).", "phonopy, phonon density of states from given force constants (19 atoms): 3 s on 4 vCPUs (AMD EPYC).", "Together these used 15 vCPU-hours."]}}